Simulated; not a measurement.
{"formula": "FrMgSb", "space_group": "P4/nmm", "property": "orbital make-up of the electronic states", "method": {"name": "r²SCAN+rVV10, with Löwdin's projections of the states", "program": "our DFT code", "known_error": "In our tests on 61 crystals, our DFT code and VASP agreed within 0.05 eV on a centre and 1 point on a share nine times in ten, but another choice of orbitals often changes a share by 10 to 60% of itself, and typically moves a centre by 0.1 eV, or by 0.3 for an early metal's d and 0.7 for a metal's p."}, "notes": ["Our DFT code projects the states on free atoms' orbitals, made orthogonal by Löwdin's method, and our own script averages over energy, so counts and shares are approximate.", "A shell's centre is the mean energy of the middle 80% of its filled states, over all its element's atoms, and its marks are the means around their 10% and 90% points. Its count includes its share of the bonds, so a formally empty shell has one too.", "Energies are from the valence-band top, and states are counted down to −17 eV. A shell may have gaps between its marks, so its centre is a mean and needn't be a level. Weight in a distant band can pull a mark far out, and the centre too.", "The shares of the highest filled and the lowest empty state are means over any states that are degenerate with them. Those within 0.3 eV can differ, since a flatter band nearby can outweigh that state.", "These states are calculated without spin–orbit coupling, which would split Sb 5p.", "The remaining notes are on the crystal's structure and ground state.", "Nearly all the compounds of Fr from which the hull is built are copies of like elements' compounds, so a missing competing phase is likelier than usual.", "Without spin–orbit coupling, a narrow gap in r²SCAN+rVV10 of a compound of Sb, Te, Hg or Tl can be too wide as well as too narrow.", "With spin–orbit coupling a gap in r²SCAN+rVV10 is usually too narrow, so it needn't be nearer the real one than the gap without."], "caution": "Some of these results are doubtful; see the notes after them.", "structure": {"origin_choice": 2, "cell": {"a": 4.92, "c": 9.121}, "sites": [["Fr", "2c", 0.25, 0.25, 0.3605], ["Mg", "2a", 0.75, 0.25, 0], ["Sb", "2c", 0.25, 0.25, 0.8259]], "relaxed_in": "r²SCAN+rVV10", "starting_structure": "a guess, made by putting other elements into another crystal's structure, with its cell estimated from like compounds, by learned potentials and a fit to DFT's volumes"}, "values": {"filled_shells": {"Sb 5s": {"electrons_per_atom": 1.8, "centre_eV": -8.32, "lower_mark_eV": -9.4, "upper_mark_eV": -6.3}, "Sb 5p": {"electrons_per_atom": 4.9, "centre_eV": -1.38, "lower_mark_eV": -2.9, "upper_mark_eV": -0.4}}, "shares_within_0.3_eV_of_the_valence_band_top_percent": {"Sb 5p": 93, "the rest": 7}, "shares_within_0.3_eV_of_the_conduction_band_bottom_percent": {"Sb 5p": 2, "the rest": 98}, "shares_of_the_highest_filled_state_percent": {"Sb 5p": 96, "the rest": 4}, "shares_of_the_lowest_empty_state_percent": {"the rest": 100}}, "ground_state": {"method": "r²SCAN+rVV10", "program": "our DFT code", "energy_above_hull_meV_per_atom": 0, "magnetic_order": "none"}, "notes_on_the_results": {"notes": ["The rest of the states lies in shells that aren't named, such as most elements' outer s, or in no orbital, as between the atoms. At the conduction-band bottom it is so large that the named shells are a poor description. Most metals' empty p shells aren't projected on, so their neighbours' counts and shares take in part of that weight."]}, "run_times": {"this_property": ["Our DFT code, r²SCAN+rVV10 single point with density of states (6 atoms, 75 k-points, 726-point k-mesh for the density of states): 18 s on 16 vCPUs (Intel Xeon)."]}}